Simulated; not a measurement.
{"series": "Adsorption of the compounds MI4 on hydroxylated monoclinic HfO₂(-111), with 2.3 terminal OH and 2.3 bridging OH per nm²", "what_changes": "the central atom M", "about": "These values are gathered from the members' own records, and the series may have further members that aren't given here. A pair of members is compared in the methods that have both. The methods disagree on it if two put it in opposite orders, each by more than any stated margin, and it's otherwise too close to tell if one is within that margin. Signs are counted likewise. A percentage is null where the mean size is within the margin. Agreement between methods doesn't show that they're right.", "quantities": [{"quantity": "adsorption energy, in eV", "methods_and_checks": ["Plane-wave PAW DFT, with one adsorbate in a periodic slab's cell. A learned potential proposed the poses, r²SCAN+rVV10 relaxed the best, and the other functionals took its lowest structure, which they relaxed again on metals and left as it was elsewhere, so another form may be lower in them. Each value is for the lowest structure found in which the adsorbate stays whole, counted from the clean slab and the free adsorbate, and is negative for binding. A member that reacted in every start, or in effect in its lowest structure, is missing. Reactions weren't searched for and no barrier was calculated, so a member with no remark on a lower product may be only metastable too. Members can also differ in their cell, as each one's coverage shows, and unlike surfaces in their slab's thickness and in how fully they're ended."], "members": [{"member": "SiI4", "note": "0.8 per nm²; Si bonded to the surface's O at 1.73 Å, hydrogen-bonded; the search also met a lower product of a reaction, at -2.65 eV in r²SCAN+rVV10; its class is unchecked against measurements", "r²SCAN+rVV10": -1.24, "rev-vdW-DF2": -0.94, "RPBE-D3": -0.85, "HSE06-D3": -1.7, "ωB97M-V": -1.28}, {"member": "TiI4", "note": "0.8 per nm²; Ti bonded to the surface's O at 1.74 Å, with 1 O–H bond of the slab opened; its class is unchecked against measurements", "r²SCAN+rVV10": -2.54, "rev-vdW-DF2": -2.02, "RPBE-D3": -2.04, "HSE06-D3": -3.23, "ωB97M-V": -2.92}, {"member": "HfI4", "note": "0.8 per nm²; Hf bonded to the surface's O at 1.89 Å, with 1 O–H bond of the slab opened; the search also met a lower product of a reaction, at -3.35 eV in r²SCAN+rVV10; its class is unchecked against measurements", "r²SCAN+rVV10": -2.92, "rev-vdW-DF2": -2.39, "RPBE-D3": -2.38, "HSE06-D3": -3.54, "ωB97M-V": -3.24}], "agreement": {"margin": 0.05, "all methods": {"on_each_member's_sign": {"agree": 3, "disagree": 0}, "on_each_pair's_order": {"agree": 3, "disagree": 0}}, "rev-vdW-DF2 against r²SCAN+rVV10": {"on_each_member's_sign": {"agree": 3, "disagree": 0}, "on_each_pair's_order": {"agree": 3, "disagree": 0}, "mean_difference": 0.45, "mean_absolute_difference_as_percent_of_the_mean_size": 20.1, "mean_absolute_difference_in_changes_between_members_as_percent_of_their_mean_size": 13.7}, "RPBE-D3 against r²SCAN+rVV10": {"on_each_member's_sign": {"agree": 3, "disagree": 0}, "on_each_pair's_order": {"agree": 3, "disagree": 0}, "mean_difference": 0.477, "mean_absolute_difference_as_percent_of_the_mean_size": 21.3, "mean_absolute_difference_in_changes_between_members_as_percent_of_their_mean_size": 8.9}, "HSE06-D3 against r²SCAN+rVV10": {"on_each_member's_sign": {"agree": 3, "disagree": 0}, "on_each_pair's_order": {"agree": 3, "disagree": 0}, "mean_difference": -0.59, "mean_absolute_difference_as_percent_of_the_mean_size": 26.4, "mean_absolute_difference_in_changes_between_members_as_percent_of_their_mean_size": 13.7}, "ωB97M-V against r²SCAN+rVV10": {"on_each_member's_sign": {"agree": 3, "disagree": 0}, "on_each_pair's_order": {"agree": 3, "disagree": 0}, "mean_difference": -0.247, "mean_absolute_difference_as_percent_of_the_mean_size": 11.0, "mean_absolute_difference_in_changes_between_members_as_percent_of_their_mean_size": 20.2}}}]}